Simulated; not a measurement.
{"reaction": "Ru(CH2CHCHCH2)(CO)2 + SiH4 → RuH(CH2CHCHCH2)(SiH3)(CO)2", "what": "Oxidative addition in the gas: the metal inserts into the Si–H bond of SiH4.", "abbreviations": {"CH2CHCHCH2": "butadiene"}, "about": "One reaction of two uncharged molecules in the gas. The first is a precursor for atomic layer or chemical vapour deposition, a fragment of one or the product of its earlier exchanges, and the other a co-reactant, etchant, by-product or radical that it may meet. Such reactions run where doses overlap, and are only analogues of those on a surface. The reaction was listed by rule, so the same pair may react faster in another way, and its molecules may never have been made. Each is taken as a monomer, though some, such as BH3 and many of Al's, dimerise. Formulas show which atoms are joined, and no multiple bonds.", "method": {"program": "PySCF 2.15.1, in Gaussian basis sets with density fitting. Elements beyond Kr have scalar-relativistic core potentials, and lighter ones no relativity.", "search": "The learned potential OrbMol-v2 searched each molecule's shapes, conformers and spins. It sought the path from random guesses with the bonds half made, and by drawing the free molecules together, and followed each saddle down on both sides. Isomers of one complex are taken to interconvert freely.", "structures": "The lowest few forms of each molecule and the lowest path's saddles were relaxed in ωB97X-D3(BJ), in def2-TZVP with def2-SVP on C and H. So were that path's intermediates, and the reactants' complex and the deepest one where the potential binds them by over 34 kJ/mol, in one whole spin. That functional also gave the harmonic vibrations (by finite differences), the dipoles, the Mayer bond orders and the Hirshfeld charges, whose free atoms are spherical, spin-restricted Hartree–Fock ones.", "energies": "Single points on those structures in def2-TZVPD, with no counterpoise correction. ωB97M-V is the main method, and each molecule has the spin that is lowest in it. Open shells are unrestricted, and so is a singlet saddle, pair's complex or molecule with a partly filled d shell, where ωB97X-D3(BJ) finds that lower. Those states were tested for stability only in that functional, from which the others start. The d⁰ molecules of Cr, Ru and Os were tested too, unless a doubt says otherwise, but are taken as open shells only where all four functionals prefer that by 8 kJ/mol or more, since exact exchange favours it. Other singlet molecules are restricted and untested. r²SCAN has no exact exchange, and usually puts barriers too low. Spin–orbit coupling is left out, but for the levels of free O, OH and halogen atoms, which are from separate first-order PBE0 runs in our DFT code.", "CCSD(T)": "On restricted Hartree–Fock orbitals with a frozen core, in def2-TZVPP, plus MP2's change on going to def2-QZVPP. It isn't extrapolated to a complete basis. Transition metals' outer s and p shells, and the d shells of Ga to Br and In to I, are correlated in these valence bases with no counterpoise correction, which overbinds their saddles and complexes (by up to 26 kJ/mol, or 39%, in a few tests in MP2).", "thermal_terms": "Ideal gases at 1 bar, of rigid rotors with unscaled harmonic vibrations, each in one conformer. The entropy of modes under about 100 cm⁻¹ is damped by Grimme's formula. All the methods share these terms.", "rates": "Transition-state theory from the free reactants over each saddle, with Eckart's tunnelling. That is in series with their meeting, as hard spheres 5 Å across, and with the products' parting, by detailed balance with such a meeting (or for a single product, with its falling apart at kT/h). They're forward rates, in the limit of high pressure, with any complex in a steady state. An error of 10 kJ/mol changes one eightfold at 300 °C. The shared entropies' error can be tenfold too, and isn't in the spread."}, "known_errors": ["Against measurements on small molecules, ωB97M-V missed three of our five marks. Its reaction enthalpies are off by 7 kJ/mol on average (8%) in 27 cases with no transition metal, which passed, and by 20 (24%) in 14 with one, which missed. Its 16 rates of abstraction are off threefold on average, which passed. Its 12 other rates are off twentyfold, and their changes between like cases by 106%, which missed. The worst are its only two of transition metals: Ti(NMe2)4 with NH3 is ten million times too slow, for no known reason, and Fe(CO)4 with H2, which changes spin, 20,000 times too fast. Its 20 activation energies are off by 7 kJ/mol (42%), which missed. In that order CCSD(T), which lacks that Ti case, is off by 6%, 16%, elevenfold, eightfold and 21%. Four more cases have no calculated rate. Nearly all the rates are of silanes and germanes, and none is of Mo, W, Ru, Rh or Ir, nor of an exchange between centres, a silylation, an addition to an oxo or a transfer of O.", "In 47 random cases with a rate, most of them small, a separate search from other random starts gave one over ten times higher in 1 (2%), by 300,000 times, and over ten times lower in 2.", "DFT refines only the potential's lowest saddle for a stage, unless that fails. "], "molecules": {"Ru(CH2CHCHCH2)(CO)2": {"spin": "singlet", "charges_e": ["Ru +0.31"], "dipole_D": 2.43, "symmetry_number": 1}, "SiH4": {"spin": "singlet", "reacting_bonds": ["Si–H 1.48 Å, order 0.96"], "charges_e": ["Si +0.29"], "dipole_D": 0.0, "symmetry_number": 12}, "RuH(CH2CHCHCH2)(SiH3)(CO)2": {"spin": "singlet", "reacting_bonds": ["Ru–Si 2.41 Å, order 0.73", "Ru–H 1.64 Å, order 0.59"], "charges_e": ["Ru +0.26"], "dipole_D": 2.35, "symmetry_number": 1}}, "the_parted_bond_in_the_product": "Si–H 1.92 Å, order 0.30", "reaction_enthalpy_at_298_K_kJ_mol": {"ωB97M-V": -112.0, "PW6B95-D3(BJ)": -99.3, "PBE0-D3(BJ)": -112.2, "r²SCAN-D4": -106.1, "CCSD(T)": -113.7, "range": "14.4 kJ/mol, 13% of their mean size", "signs": "agree"}, "of_which_zero_point_kJ_mol": 9.5, "reaction_entropy_at_298_K_J_mol_K": -154.3, "ωB97M-V_reaction_free_energy_at_1_bar_kJ_mol": {"100 °C": -54.3, "200 °C": -38.7, "300 °C": -23.4, "400 °C": -8.2}, "paths": [{"whole_spin": "singlet", "tries": 280, "path": "The lowest found. A lower one may exist.", "another_search": "Those tries were in two searches, of which the other found no path.", "stages": [{"no_barrier": "On the potential the free reactants can fall together with no barrier into an intermediate, which in DFT relaxes on to a form of the product. ωB97X-D3(BJ) single points at 24 places on that approach, from +5 to -132 kJ/mol over those molecules in their lowest spins, show none over 4 kJ/mol, though one between two of them wouldn't show, and that functional and basis tend to bind more than ωB97M-V does."}]}], "rates": {"no_saddle": "The methods enter only by the reaction's free energy, so their agreement says nothing of the rate's error.", "°C": [100, 200, 300, 400], "log10_rate_constant_cm3_per_molecule_and_s": {"hard spheres": [-9.4, -9.3, -9.3, -9.3]}, "ωB97M-V_log10_chance_per_collision": [0.0, 0.0, 0.0, 0.0], "ωB97M-V_limited_at_300_°C_by": "the reactants' meeting, so this is only a ceiling, and the need to line up can make the real rate far lower"}, "doubts": ["A single product has to lose its energy in collisions, so at a reactor's low pressure the rate can be far lower, or the product may fall apart in another way."], "notes_on_the_results": {"doubts": ["In the product the parted bond is only 0.44 Å longer than it was, so some of it remains, as a bridge or as in a σ complex."]}, "run_times": ["search over shapes, conformers and spins, with the learned potential OrbMol-v2, 3 runs (5 to 20 atoms): 13 to 157 s each on 4 vCPUs (AMD EPYC, Intel Xeon).", "ωB97X-D3(BJ) relaxations and vibrations, and single points in four functionals, in PySCF, 2 runs (15 to 20 atoms): 1,144 to 3,451 s each on 8 vCPUs (AMD EPYC).", "ωB97X-D3(BJ) relaxations and vibrations, and single points in four functionals, in PySCF (5 atoms): 24 s on 4 vCPUs (AMD EPYC).", "search for a reaction's path, with the learned potential OrbMol-v2, 2 runs (20 atoms): 854 to 1,656 s each on 16 vCPUs (AMD EPYC).", "ωB97X-D3(BJ) single points along a path, in PySCF (20 atoms): 1,361 s on 8 vCPUs (Intel Xeon).", "ωB97X-D3(BJ) saddle search and vibrations, and single points in four functionals, in PySCF (20 atoms): 2,192 s on 8 vCPUs (Intel Xeon).", "ωB97X-D3(BJ) relaxation of a complex, its vibrations, and single points in four functionals, in PySCF (20 atoms): 2,240 s on 8 vCPUs (Intel Xeon).", "CCSD(T) in a triple-zeta basis, and MP2 in that and a quadruple-zeta one, in PySCF, 3 runs (15 to 20 atoms): 4,381 to 9,707 s each on 32 vCPUs (AMD EPYC).", "CCSD(T) in a triple-zeta basis, and MP2 in that and a quadruple-zeta one, in PySCF (5 atoms): 38 s on 4 vCPUs (AMD EPYC)."]}